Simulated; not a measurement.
{"material": "Fm-3m VN(100) on Pna2₁ BiInO₃(110)", "family": "metals on semiconductors and insulators", "design": {"substrate": "BiInO3", "film": "VN", "fit": 1}, "method": "One abrupt interface between two stoichiometric slabs in vacuum, at 0 K, with the film strained to the substrate. Indices are on the axes of each space group's standard setting. Each crystal was relaxed beforehand in r²SCAN+rVV10 in VASP. The learned potential PET-MAD ranked its faces and endings, and with D3 chose the arrangement, and but for magnetic metals and some other magnets set the film's thinning and inner displacements and each slab's far face, which DFT holds as they are. r²SCAN+rVV10 in our DFT code (PAW, 480 eV, dipole correction) relaxed up to 6 Å on each side of the interface, and the same atoms of each slab alone, for up to three pairs of endings. The values are those of the pair with the highest work of separation less the cost of its two cuts, which is the potential's less what the bare slabs gain in DFT. Band edges are those of the unstrained bulk crystals in HSE06, plus any spin–orbit shift from r²SCAN in VASP, lined up by the atoms' potentials in each slab's middle, and followed to the interface along any field there.", "check_against_measurements": {"summary": "The barriers were compared with published measurements on 249 pairs, whatever face was measured and with a pair's two barriers related by its measured gap, and were 0.45 eV off for electrons and 0.53 for holes (root mean square), with the largest misses on wide gaps. Their differences between two substrates under one metal beat predicting none, though for electrons only narrowly without the gaps of over 5 eV, but those between two metals on one substrate didn't: they were 0.44 eV off against 0.38, though 70% of those measured at 0.2 eV or more had the right sign. The works were compared with those of 62 pairs, mostly from liquid drops on ceramics or glass and then raised by 28% (the median by which the solid metals' calculated surface energies exceed their liquids' measured surface tensions), and were 0.76 J/m² too high on average, most of all on nitrides, SiC and diamond, and their differences were worse than predicting none (1.04 against 0.54 J/m²). The dipole is unchecked. Where two metals' barriers were calculated to differ by 0.65 eV or more, the measured difference was typically a third of that, so a ranking of metals is the calculation's, and may not hold in real contacts. The 25 electron barriers that were calculated at 0.6 eV or less, with 1.5 eV or more for holes, were 0.5 eV too low on average. About a fifth of the library was added after this comparison: most of its magnets, ordered alloys and semimetals, every crystal of over 24 atoms, and those with Pr, Nd or a noble gas. Eleven electron barriers with those metals, seven of them Cr's, were then 0.77 eV off, or 0.43 without Cr on BN, which was 2.2 eV too low. Three more were stopped unfinished.", "properties": {"electron barrier": {"bar": "missed, with an error in a change of substrate of 0.63 eV, against a bar of 0.40 and 1.31 for predicting no change", "least_change_taken_as_resolved": "0.65 eV"}, "hole barrier": {"bar": "missed, with an error in a change of substrate of 0.80 eV, against a bar of 0.40 and 1.71 for predicting no change", "least_change_taken_as_resolved": "0.8 eV"}}, "failed": {"a barrier's change between two metals on one substrate": "an error of 0.44 eV, against a bar of 0.40 and 0.38 for predicting no change", "work of separation": "an error in a change of 1.04 J/m², against a bar of 0.45 and 0.54 for predicting no change"}}, "warnings": ["VN is taken to have no magnetic order, and so has no spin here, whether or not r²SCAN would give it a moment.", "Nothing tests how far the two crystals would react in time, or whether this interface could be grown. Other faces, endings or oxygen contents can give very different values."], "caution": "Some of these results are doubtful; see the notes after them.", "substrate": {"formula": "BiInO3", "space_group": "Pna2_1", "lattice_lengths_A": [5.972, 5.618, 8.322], "face": "(110)", "cells_in_the_ending": 1, "outer_planes_before_relaxing": "Bi₂O₂, O₂ at 1.4 Å, O₂ at 1.7 Å, In₄O at 2.1 Å (the cut goes through a plane of Bi₄O₄, and leaves it partly filled, with Bi₂O₂)", "on_the_relaxed_bare_face": "each element's outermost atom lies at a depth of 0.0 Å for O, 0.0 Å for Bi and 1.9 Å for In", "r2scan_rvv10_gap_without_spin_orbit_coupling_eV": 3.42, "spin_orbit_coupling_included": true, "bare_ionisation_energy_eV": 5.94}, "film": {"formula": "VN", "space_group": "Fm-3m", "lattice_lengths_A": [4.099, 4.099, 4.099], "face": "(100)", "cells_in_the_ending": 1, "outer_planes_before_relaxing": "VN, VN at 2.0 Å", "on_the_relaxed_bare_face": "each element's outermost atom lies at a depth of 0.0 Å for N and 0.3 Å for V", "note": "The lattice lengths are the unstrained crystal's, and the bare levels the strained film's.", "bare_work_function_eV": 3.65}, "fit": "8 cells of VN(100) on 1 of BiInO₃(110), with [010] along [1-10], in 68.2 Å² and 196 atoms; the film is strained by +1.5% and +0.0% in the plane and −0.2% along its normal", "values": {"hole_barrier_eV": 2.56, "work_of_separation_J_per_m2": 0.78, "shortest_distance_across_A": 1.94, "interface_dipole_eV": 0.27}, "standard_errors": {"work_of_separation_J_per_m2": 0.02, "hole_barrier_eV": 0.02, "interface_dipole_eV": 0.18, "shortest_distance_across_A": 0.03}, "definitions": {"hole_barrier_eV": "The Fermi level less the substrate's valence edge.", "work_of_separation_J_per_m2": "The energy to part the interface into two relaxed slabs, with the film still strained.", "shortest_distance_across_A": "The shortest distance between an atom of the substrate and one of the film.", "interface_dipole_eV": "How far joining raises the film's levels against the substrate's, from where a common vacuum level puts them.", "standard_errors": "Rough allowances for tied endings, a field in a slab, charge in r²SCAN's bands or a semimetal's gap on the k-mesh. They aren't statistical, and leave out the method's own error."}, "search": ["the learned potential PET-MAD, with D3's dispersion, relaxed 30 placings of 3 pairs of endings, and has a work of separation of 0.92 J/m² for this one", "BiInO₃ ends, before relaxing and in one cell of its face, in Bi₂O₂, O₂ at 1.4 Å, O₂ at 1.7 Å, In₄O at 2.1 Å (the cut goes through a plane of Bi₄O₄, and leaves it partly filled, with Bi₂O₂)", "VN ends, before relaxing and in one cell of its face, in VN, VN at 2.0 Å"], "bonding": "shortest distance across 1.94 Å (V–O, the film's atom first); contacts within 1.17 times their covalent radii and 0.7 Å of both atoms' shortest: V–O 2.9 per nm² at 1.94–1.96 Å, V–Bi 2.9 per nm² at 2.70–2.89 Å", "structure": {"cell_A": [[8.199, 0.0, 0.0], [0.0, 8.322, 0.0], [0.0, 0.0, 46.08]], "symbols": "O O Bi Bi O O O O In In In In O O O O Bi Bi O O O O Bi Bi O O O O In In In In O O O O Bi Bi O O O O Bi Bi O O O O In In In In O O O O Bi Bi O O O O Bi Bi O O O O In In In In O O O O Bi Bi O O O O Bi Bi O O O O In In In In O O O O Bi Bi O O V N V N V N V N V N V N V N V N V N V N V N V N V N V N V N V N V N V N V N V N V N V N V N V N V N V N V N V N V N V N V N V N V N V N V N V N V N V N V N V N V N V N V N V N V N V N V N V N", "substrate_atoms": 100, "positions_from_the_learned_potential_A": [[3.09, 5.42, 6.68], [2.35, 2.66, 6.87], [1.26, 4.36, 6.7], [4.95, 4.16, 7.0], [5.38, 6.03, 7.9], [7.08, 3.83, 7.9], [5.21, 1.3, 8.44], [2.62, 8.1, 8.7], [3.25, 6.17, 8.66], [7.19, 1.91, 8.76], [7.24, 5.92, 8.82], [3.1, 1.83, 8.61], [3.98, 3.89, 8.9], [1.12, 5.33, 8.69], [7.49, 8.0, 9.26], [0.99, 1.92, 9.44], [1.2, 8.31, 10.42], [5.25, 0.14, 10.42], [6.73, 5.25, 10.75], [6.45, 1.98, 10.79], [3.69, 6.0, 10.74], [3.46, 1.42, 10.8], [4.79, 4.1, 11.01], [0.74, 4.08, 11.14], [0.89, 6.05, 12.07], [2.62, 3.88, 12.26], [0.85, 1.2, 12.41], [6.38, 8.03, 12.54], [7.02, 6.02, 12.81], [2.92, 1.86, 12.81], [2.93, 6.02, 12.81], [7.02, 1.86, 12.82], [7.67, 3.87, 13.09], [4.99, 5.37, 13.22], [3.16, 8.03, 13.47], [4.95, 1.94, 13.53], [5.1, 8.31, 14.61], [1.01, 8.31, 14.62], [2.39, 5.37, 14.81], [2.08, 1.94, 14.84], [7.62, 6.1, 14.88], [7.3, 1.2, 14.9], [0.49, 4.15, 15.09], [4.6, 4.15, 15.1], [4.75, 6.1, 16.19], [6.54, 3.87, 16.25], [4.7, 1.2, 16.5], [2.03, 8.03, 16.63], [2.67, 6.02, 16.9], [6.77, 1.86, 16.9], [6.78, 6.02, 16.91], [2.67, 1.86, 16.91], [3.32, 3.87, 17.18], [0.64, 5.37, 17.31], [7.01, 8.03, 17.56], [0.6, 1.94, 17.63], [0.75, 8.31, 18.71], [4.86, 8.31, 18.72], [6.24, 5.37, 18.91], [5.93, 1.94, 18.93], [3.27, 6.1, 18.97], [2.95, 1.2, 19.0], [4.34, 4.15, 19.19], [0.25, 4.15, 19.2], [0.4, 6.1, 20.28], [2.19, 3.87, 20.34], [0.35, 1.2, 20.59], [5.88, 8.03, 20.72], [6.52, 6.02, 21.0], [2.42, 1.86, 21.0], [2.43, 6.02, 21.0], [6.52, 1.86, 21.0], [7.17, 3.87, 21.28], [4.49, 5.37, 21.4], [2.66, 8.04, 21.67], [4.45, 1.92, 21.73], [4.6, 0.01, 22.76], [0.56, 8.31, 22.76], [1.84, 5.45, 22.98], [1.57, 1.92, 23.05], [7.14, 6.08, 23.04], [6.83, 1.21, 23.05], [0.05, 4.13, 23.18], [4.05, 4.12, 23.38], [4.24, 6.05, 24.49], [6.05, 3.88, 24.55], [4.25, 1.36, 24.73], [1.58, 8.03, 24.91], [2.11, 5.89, 25.19], [6.3, 1.84, 25.0], [6.29, 5.98, 24.98], [2.11, 1.91, 25.19], [2.56, 3.89, 25.07], [0.01, 5.92, 25.81], [6.36, 8.01, 25.73], [8.19, 1.78, 25.84], [0.13, 8.03, 26.61], [4.02, 8.1, 26.78], [2.77, 6.16, 27.23], [2.75, 1.53, 27.22], [6.92, 3.91, 39.16], [0.78, 3.91, 39.4], [6.93, 5.99, 37.36], [6.93, 3.91, 37.26], [6.92, 3.91, 35.23], [6.92, 5.99, 35.23], [6.82, 5.83, 33.24], [6.99, 3.82, 33.22], [6.84, 4.01, 31.2], [6.99, 6.05, 31.21], [6.89, 5.78, 29.34], [6.97, 3.86, 29.1], [2.82, 3.91, 39.16], [4.88, 3.91, 39.4], [2.83, 5.99, 37.36], [2.83, 3.91, 37.26], [2.82, 3.91, 35.23], [2.82, 5.99, 35.23], [2.74, 6.12, 33.18], [2.89, 4.0, 33.2], [2.76, 3.78, 31.13], [2.89, 5.9, 31.13], [2.68, 5.97, 29.03], [2.85, 3.88, 29.07], [4.87, 1.83, 39.16], [6.93, 1.83, 39.4], [4.88, 3.91, 37.36], [4.88, 1.83, 37.26], [4.87, 1.83, 35.23], [4.87, 3.91, 35.23], [4.99, 4.06, 33.25], [4.83, 1.91, 33.22], [4.96, 1.7, 31.17], [4.84, 3.82, 31.2], [4.98, 3.88, 29.33], [4.93, 1.84, 29.11], [6.92, 8.07, 39.16], [0.78, 8.07, 39.4], [6.93, 1.83, 37.36], [6.93, 8.07, 37.26], [6.92, 8.07, 35.23], [6.92, 1.83, 35.23], [6.82, 1.67, 33.23], [7.0, 7.97, 33.25], [6.85, 8.19, 31.24], [6.99, 1.89, 31.23], [6.9, 1.85, 29.36], [6.97, 8.08, 29.18], [0.77, 1.83, 39.16], [2.83, 1.83, 39.4], [0.78, 3.91, 37.36], [0.78, 1.83, 37.26], [0.77, 1.83, 35.23], [0.77, 3.91, 35.23], [0.91, 3.75, 33.26], [0.74, 1.74, 33.24], [0.93, 1.95, 31.21], [0.75, 3.97, 31.22], [0.86, 3.88, 29.33], [0.76, 1.82, 29.18], [2.82, 8.07, 39.16], [4.88, 8.07, 39.4], [2.83, 1.83, 37.36], [2.83, 8.07, 37.26], [2.82, 8.07, 35.23], [2.82, 1.83, 35.23], [2.74, 1.98, 33.17], [2.9, 8.16, 33.23], [2.76, 7.9, 31.21], [2.89, 1.75, 31.11], [2.65, 1.94, 29.08], [2.82, 8.01, 29.22], [4.87, 5.99, 39.16], [6.93, 5.99, 39.4], [4.88, 8.07, 37.36], [4.88, 5.99, 37.26], [4.87, 5.99, 35.23], [4.87, 8.07, 35.23], [5.0, 8.23, 33.24], [4.83, 6.08, 33.22], [4.96, 5.86, 31.16], [4.85, 7.99, 31.24], [5.08, 8.2, 29.33], [4.96, 5.94, 29.13], [0.77, 5.99, 39.16], [2.83, 5.99, 39.4], [0.78, 8.07, 37.36], [0.78, 5.99, 37.26], [0.77, 5.99, 35.23], [0.77, 8.07, 35.23], [0.92, 7.9, 33.26], [0.74, 5.9, 33.23], [0.91, 6.09, 31.19], [0.75, 8.13, 31.26], [0.86, 7.9, 29.39], [0.73, 5.94, 29.13]], "relaxed_positions_A": [[3.09, 5.42, 6.68], [2.35, 2.66, 6.87], [1.26, 4.36, 6.7], [4.95, 4.16, 7.0], [5.38, 6.03, 7.9], [7.08, 3.83, 7.9], [5.21, 1.3, 8.44], [2.62, 8.1, 8.7], [3.25, 6.17, 8.66], [7.19, 1.91, 8.76], [7.24, 5.92, 8.82], [3.1, 1.83, 8.61], [3.98, 3.89, 8.9], [1.12, 5.33, 8.69], [7.49, 8.0, 9.26], [0.99, 1.92, 9.44], [1.2, 8.31, 10.42], [5.25, 0.14, 10.42], [6.73, 5.25, 10.75], [6.45, 1.98, 10.79], [3.69, 6.0, 10.74], [3.46, 1.42, 10.8], [4.79, 4.1, 11.01], [0.74, 4.08, 11.14], [0.89, 6.05, 12.07], [2.62, 3.88, 12.26], [0.85, 1.2, 12.41], [6.38, 8.03, 12.54], [7.02, 6.02, 12.81], [2.92, 1.86, 12.81], [2.93, 6.02, 12.81], [7.02, 1.86, 12.82], [7.67, 3.87, 13.09], [4.99, 5.37, 13.22], [3.16, 8.03, 13.47], [4.95, 1.94, 13.53], [5.1, 8.31, 14.61], [1.01, 8.31, 14.62], [2.39, 5.37, 14.81], [2.08, 1.94, 14.84], [7.62, 6.1, 14.88], [7.3, 1.2, 14.9], [0.49, 4.15, 15.09], [4.6, 4.15, 15.1], [4.75, 6.1, 16.19], [6.54, 3.87, 16.25], [4.7, 1.2, 16.5], [2.03, 8.03, 16.63], [2.67, 6.02, 16.9], [6.77, 1.86, 16.9], [6.78, 6.02, 16.91], [2.67, 1.86, 16.91], [3.32, 3.87, 17.18], [0.64, 5.37, 17.31], [7.01, 8.03, 17.56], [0.6, 1.94, 17.63], [0.75, 8.31, 18.71], [4.86, 8.31, 18.72], [6.24, 5.37, 18.91], [5.93, 1.94, 18.93], [3.27, 6.1, 18.97], [2.95, 1.2, 19.0], [4.34, 4.15, 19.19], [0.25, 4.15, 19.2], [0.4, 6.1, 20.28], [2.19, 3.87, 20.34], [0.35, 1.2, 20.59], [5.88, 8.03, 20.72], [6.52, 6.02, 21.0], [2.42, 1.86, 21.0], [2.43, 6.02, 21.0], [6.52, 1.86, 21.0], [7.17, 3.87, 21.28], [4.49, 5.37, 21.4], [2.64, 8.05, 21.66], [4.45, 1.91, 21.67], [4.58, 0.05, 22.8], [0.56, 8.31, 22.79], [1.8, 5.46, 22.98], [1.56, 1.92, 23.04], [7.13, 6.08, 23.03], [6.81, 1.19, 23.04], [0.05, 4.15, 23.19], [4.05, 4.07, 23.42], [4.22, 6.02, 24.48], [6.03, 3.89, 24.55], [4.23, 1.51, 24.55], [1.57, 8.03, 24.89], [2.11, 5.88, 25.22], [6.28, 1.84, 24.99], [6.26, 6.0, 24.96], [2.12, 1.89, 25.21], [2.55, 3.87, 25.09], [-0.0, 5.94, 25.78], [6.37, 8.04, 25.72], [8.19, 1.78, 25.81], [0.13, 8.04, 26.59], [3.96, 8.01, 26.89], [2.65, 6.27, 27.26], [2.61, 1.41, 27.25], [6.75, 3.86, 39.24], [0.61, 3.86, 39.48], [6.76, 5.94, 37.44], [6.76, 3.86, 37.34], [6.75, 3.86, 35.31], [6.75, 5.94, 35.31], [6.6, 5.76, 33.33], [6.82, 3.76, 33.29], [6.71, 3.82, 31.25], [6.78, 5.93, 31.29], [6.77, 5.78, 29.41], [6.78, 3.83, 29.09], [2.65, 3.86, 39.24], [4.71, 3.86, 39.48], [2.66, 5.94, 37.44], [2.66, 3.86, 37.34], [2.65, 3.86, 35.31], [2.65, 5.94, 35.31], [2.57, 6.1, 33.3], [2.72, 3.94, 33.27], [2.61, 3.79, 31.2], [2.67, 5.88, 31.19], [2.48, 5.81, 29.13], [2.68, 3.86, 29.06], [4.7, 1.78, 39.24], [6.76, 1.78, 39.48], [4.71, 3.86, 37.44], [4.71, 1.78, 37.34], [4.7, 1.78, 35.31], [4.7, 3.86, 35.31], [4.83, 4.05, 33.36], [4.63, 1.91, 33.3], [4.75, 1.8, 31.27], [4.67, 3.86, 31.27], [4.78, 3.73, 29.38], [4.72, 1.78, 29.18], [6.75, 8.02, 39.24], [0.61, 8.02, 39.48], [6.76, 1.78, 37.44], [6.76, 8.02, 37.34], [6.75, 8.02, 35.31], [6.75, 1.78, 35.31], [6.61, 1.6, 33.34], [6.82, 7.91, 33.32], [6.76, 8.04, 31.3], [6.81, 1.78, 31.3], [6.74, 1.86, 29.43], [6.78, 8.02, 29.19], [0.6, 1.78, 39.24], [2.66, 1.78, 39.48], [0.61, 3.86, 37.44], [0.61, 1.78, 37.34], [0.6, 1.78, 35.31], [0.6, 3.86, 35.31], [0.71, 3.74, 33.33], [0.53, 1.7, 33.34], [0.74, 1.9, 31.38], [0.57, 3.93, 31.25], [0.65, 3.93, 29.37], [0.6, 1.79, 29.28], [2.65, 8.02, 39.24], [4.71, 8.02, 39.48], [2.66, 1.78, 37.44], [2.66, 8.02, 37.34], [2.65, 8.02, 35.31], [2.65, 1.78, 35.31], [2.55, 1.91, 33.27], [2.73, 8.13, 33.32], [2.65, 7.9, 31.31], [2.71, 1.75, 31.19], [2.51, 1.91, 29.14], [2.61, 7.99, 29.39], [4.7, 5.94, 39.24], [6.76, 5.94, 39.48], [4.71, 8.02, 37.44], [4.71, 5.94, 37.34], [4.7, 5.94, 35.31], [4.7, 8.02, 35.31], [4.85, 8.24, 33.39], [4.62, 6.07, 33.32], [4.71, 6.0, 31.3], [4.7, 8.04, 31.35], [4.88, 8.18, 29.42], [4.79, 5.91, 29.29], [0.6, 5.94, 39.24], [2.66, 5.94, 39.48], [0.61, 8.02, 37.44], [0.61, 5.94, 37.34], [0.6, 5.94, 35.31], [0.6, 8.02, 35.31], [0.74, 7.85, 33.38], [0.55, 5.86, 33.28], [0.67, 6.03, 31.19], [0.61, 8.08, 31.35], [0.54, 7.91, 29.46], [0.54, 5.92, 29.1]], "largest_force_eV_per_A": 0.081}, "notes_on_the_results": {"known_limit": "Against measurements of liquid metals on crystals with a gap, this method's works of separation did worse than predicting no change. They are those of ideal, clean faces, and can be many times the measured ones, above all on diamond, SiC and nitrides. ", "warnings": ["BiInO₃'s bare levels, and so the dipole, are those of its partly filled plane, and may be far from a real surface's. So may the line-up, where the crystals hardly bond."]}, "run_times": ["structure search with the learned potential PET-MAD and D3 (196 atoms): 930 s on 16 vCPUs (AMD EPYC).", "r²SCAN+rVV10 potentials and edges of a bulk crystal in our DFT code (20 atoms): 10 s on 16 vCPUs (AMD EPYC).", "HSE06 band edges of a bulk crystal in our DFT code (20 atoms): 13 s on 60 vCPUs (AMD EPYC).", "r²SCAN+rVV10 relaxation of a slab in our DFT code, 10 runs (96 to 196 atoms): 61 to 1,298 s each on 16 vCPUs (AMD EPYC, Intel Xeon).", "r²SCAN+rVV10 single point of a slab in our DFT code, 3 runs (196 atoms): 185 to 218 s each on 60 vCPUs (AMD EPYC, Intel Xeon).", "r²SCAN+rVV10 single point of a slab in our DFT code, 4 runs (96 to 100 atoms): 60 to 132 s each on 16 vCPUs (AMD EPYC, Intel Xeon)."]}